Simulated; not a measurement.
{"property": "segregation of a dopant, solute or vacancy to a planar fault", "host": "RuAl", "host_structure": "B2", "fault": "top of the slip by [0 0 1] on (1 1 0)", "guest": "Co on a site of Ru", "series": ["Guests on sites of Ru at the top of the slip by [0 0 1] on (1 1 0) in B2 RuAl"], "definition": "A segregation energy is that of the cell with the guest at a site, less that with it at the reference, 9.5 Å from the fault's middle. A negative one means that the fault binds the guest. The crystal has slipped by 0.50 of the vector, where its energy is highest, so a negative one lowers the barrier to slip.", "method": "r²SCAN, with plane waves and PAW, in a fixed periodic cell of 120 sites, in which the faults lie 21 Å apart and the guest 8.4 Å from its images. The learned potential PET-MAD, which knows no charge, relaxed 15 starts, with the guest or its neighbours pushed off each site. r²SCAN relaxed every atom, from each ideal site, keeping each start's symmetry, with each atomic plane's centre held sideways. The plane waves faded out smoothly about a cutoff of 510 eV, with Gaussian smearing of 0.2 eV, and energies are taken to zero width. It was relaxed on 3×3×1 k-points, and its energy is on 9×8×3. The DFT code's search for lower electronic states ran on each final structure, on the coarser mesh, and included magnetic ones. PBEsol and RPBE repeated the main sites as single points on r²SCAN's structures, at 390 and 390 eV. The structures were scaled by 0.998 for PBEsol and 1.013 for RPBE, which brings the pure host to that functional's own volume. There is no spin–orbit coupling, and no vibration or temperature. Neighbours are listed out to 3.15 Å, or to 1.22 times the nearest one's distance if that is more.", "known_errors": "These segregation energies haven't been checked against measurements. Wider or longer cells, or denser k-meshes, moved the energies of ten substitutional solutes in nonmagnetic elemental metals by 0.005 eV (5%) on average, and at most by 0.02. Larger cells weren't tried in compounds. A search with three times the starts and no symmetry changed one of 13 cases drawn at random, none of them an interstitial, by over 0.01 eV. That was Ni in TiN, by 0.06, which can leave its site in several directions. A metal's expansion is an estimate, corrected by the finer mesh's stress and a guessed stiffness, and can differ by 0.05 Å from its relaxed structure's.", "doubts": ["Some of these results are doubtful; see the notes after them."], "segregation_energy_on_the_site_nearest_the_fault's_middle_eV": {"r2SCAN": 0.202, "PBEsol": 0.303, "RPBE": 0.253}, "agreement": "The methods agree on the sign. They span 0.101, or 40% of their mean size.", "lowest_site_near_the_fault": {"height_ang": -5.26, "segregation_energy_eV": {"r2SCAN": -0.029, "PBEsol": -0.003, "RPBE": -0.005}}, "sites": [{"height_ang": -0.91, "segregation_energy_eV": {"r2SCAN": 0.202, "PBEsol": 0.303, "RPBE": 0.253}, "r2SCAN": {"without_the_guest": {"neighbours_ang": "1 Al at 2.441, 4 Al at 2.602, 2 Al at 2.675, 2 Ru at 2.983, 2 Ru at 3.102", "bader_charge_e": -1.7, "moment_muB": 0.39}, "neighbours_ang": "1 Al at 2.454, 2 Al at 2.559, 1 Al at 2.591, 2 Al at 2.607, 1 Al at 2.633, 1 Ru at 2.912, 2 Ru at 3.035, 1 Ru at 3.066", "move_off_the_site_ang": 0.1, "bader_charge_e": -0.81, "moment_muB": 1.42, "segregation_on_the_coarser_mesh_eV": 0.237}}, {"height_ang": -3.19, "segregation_energy_eV": {"r2SCAN": -0.019, "PBEsol": 0.0, "RPBE": 0.012}, "r2SCAN": {"without_the_guest": {"neighbours_ang": "2 Al at 2.470, 6 Al at 2.583, 2 Ru at 2.954, 2 Ru at 2.983, 2 Ru at 3.102", "bader_charge_e": -2.39, "moment_muB": 0.03}, "neighbours_ang": "2 Al at 2.431, 2 Al at 2.565, 4 Al at 2.570, 2 Ru at 2.925, 2 Ru at 2.957, 2 Ru at 3.082", "move_off_the_site_ang": 0.0, "bader_charge_e": -1.37, "moment_muB": 0.71, "segregation_on_the_coarser_mesh_eV": -0.009}}, {"height_ang": -5.26, "segregation_energy_eV": {"r2SCAN": -0.029, "PBEsol": -0.003, "RPBE": -0.005}, "r2SCAN": {"without_the_guest": {"neighbours_ang": "6 Al at 2.585, 2 Al at 2.595, 2 Ru at 2.954, 2 Ru at 2.983, 2 Ru at 3.007", "bader_charge_e": -2.11, "moment_muB": -0.01}, "neighbours_ang": "4 Al at 2.559, 4 Al at 2.563, 2 Ru at 2.925, 2 Ru at 2.960, 2 Ru at 2.987", "move_off_the_site_ang": 0.0, "bader_charge_e": -1.18, "moment_muB": 0.49, "segregation_on_the_coarser_mesh_eV": -0.03}}, {"height_ang": -7.4, "segregation_energy_eV": {"r2SCAN": -0.027}, "r2SCAN": {"without_the_guest": {"neighbours_ang": "4 Al at 2.580, 4 Al at 2.584, 2 Ru at 2.969, 2 Ru at 2.983, 2 Ru at 3.007", "bader_charge_e": -2.14, "moment_muB": -0.01}, "neighbours_ang": "4 Al at 2.550, 4 Al at 2.558, 2 Ru at 2.944, 2 Ru at 2.960, 2 Ru at 2.986", "move_off_the_site_ang": 0.0, "bader_charge_e": -1.23, "moment_muB": 0.45, "segregation_on_the_coarser_mesh_eV": -0.031}}, {"height_ang": -9.49, "role": "the reference", "stands_at_eV": 0.0, "r2SCAN": {"without_the_guest": {"neighbours_ang": "6 Al at 2.583, 2 Al at 2.592, 2 Ru at 2.969, 2 Ru at 2.983, 2 Ru at 2.992", "bader_charge_e": -2.1, "moment_muB": 0.01}, "neighbours_ang": "2 Al at 2.550, 4 Al at 2.559, 2 Al at 2.564, 2 Ru at 2.944, 2 Ru at 2.960, 2 Ru at 2.973", "move_off_the_site_ang": 0.0, "bader_charge_e": -1.19, "moment_muB": 0.57}}], "clean_fault_r2SCAN": {"energy_mJ_per_m2": 1130, "expansion_along_the_normal_ang": 0.31, "volume_for_each_site_ang3": 13.47}, "perfect_crystal_r2SCAN": {"space_group": "Pm-3m (221)", "unstrained_cell_to_which_the_indices_refer": {"a_ang": 2.983, "b_ang": 2.983, "c_ang": 2.983, "alpha": 90.0, "beta": 90.0, "gamma": 90.0}, "bulk_modulus_at_fixed_shape_and_sites_GPa": 220}, "structures_r2SCAN": {"about": "The atoms are those nearest the guest, in Å from it, with z along the fault's normal.", "cell_ang": [[0.0, 8.438, 0.0], [-8.95, 0.0, 0.0], [-1.492, 0.0, 21.407]], "at_a_height_of_-0.91_ang": ["Co 0.000 0.000 0.000", "Al 0.061 0.000 2.453", "Al -1.430 -2.111 -0.222", "Al -1.430 2.111 -0.222", "Al -1.454 0.000 -2.145", "Al 1.544 -2.089 -0.212", "Al 1.544 2.089 -0.212", "Al 1.559 0.000 -2.122", "Ru -2.911 0.000 0.099", "Ru 0.060 -2.102 -2.189", "Ru 0.060 2.102 -2.189", "Ru 3.065 0.000 0.092", "Ru -1.458 -2.115 2.221", "Ru -1.458 2.115 2.221", "Ru 1.577 -2.127 2.234", "Ru 1.577 2.127 2.234", "Al -2.936 0.000 2.531", "Al 3.044 0.000 2.525", "Ru -2.918 -2.112 -2.189", "Ru -2.918 2.112 -2.189", "Ru 0.068 4.219 0.091", "Ru 0.060 0.000 -4.244", "Ru 3.036 -2.107 -2.182", "Ru 3.036 2.107 -2.182", "Ru -1.424 0.000 4.473", "Ru 1.539 0.000 4.474"], "at_the_reference": ["Co 0.000 0.000 0.000", "Al -1.474 0.000 -2.079", "Al 1.476 0.000 -2.079", "Al 1.474 -2.092 -0.019", "Al 1.474 2.092 -0.019", "Al -1.474 -2.092 -0.019", "Al -1.474 2.092 -0.019", "Al 1.475 0.000 2.098", "Al -1.475 0.000 2.098", "Ru 0.000 -2.094 2.069", "Ru 0.000 2.094 2.069", "Ru -2.960 0.000 0.003", "Ru 2.961 0.000 0.003", "Ru 0.000 -2.096 -2.108", "Ru 0.000 2.096 -2.108", "Ru 0.000 0.000 -4.195", "Ru -2.977 -2.108 2.077", "Ru -2.977 2.108 2.077", "Ru 2.978 -2.108 2.077", "Ru 2.978 2.108 2.077", "Ru 2.977 -2.107 -2.117", "Ru 2.977 2.107 -2.117", "Ru -2.977 -2.107 -2.117", "Ru -2.977 2.107 -2.117", "Ru 0.000 0.000 4.219", "Ru 0.001 4.219 0.001"]}, "notes_on_the_results": {"doubts": ["The two farthest sites differ by 0.027 eV, or 13% of the largest energy near the fault, so the reference is that uncertain.", "In PBEsol the largest moments at the main sites are 0, 0.28, 0 and 0 μB, unlike r²SCAN's, so its energies are of another magnetic state.", "r²SCAN gave the host's atoms moments of up to 0.41 μB, though it isn't a magnet, and magnetised the fault even without a guest. It tends to overstate metals' magnetism.", "This is the straight path's top. Without a guest, a path that relaxes sideways is 9% lower in r²SCAN."]}, "run_times": ["r²SCAN relaxation of the perfect crystal, in the DFT code (2 atoms): 15 s on 8 vCPUs (AMD EPYC).", "r²SCAN single points of the perfect crystal, in the DFT code (20 atoms): 61 s on 8 vCPUs (AMD EPYC).", "r²SCAN relaxations and single points along a slip, in the DFT code (20 atoms): 681 s on 16 vCPUs (AMD EPYC).", "a search of a guest's sites and forms on the learned potential PET-MAD (120 atoms): 29 s on 16 vCPUs (Intel Xeon).", "r²SCAN runs of the wide cell without a guest, in the DFT code, 2 runs (120 atoms): 219 to 501 s each on 16 vCPUs (Intel Xeon, Intel Xeon 6975P-C).", "r²SCAN relaxation and single point of a guest at one site, in the DFT code, 5 runs (120 atoms): 2,859 to 3,615 s each on 32 vCPUs (AMD EPYC 9755).", "PBEsol search for the perfect crystal's volume, in the DFT code (2 atoms): 6 s on 8 vCPUs (AMD EPYC).", "PBEsol single points on r²SCAN's structures, in the DFT code, 4 runs (120 atoms): 30 to 47 s each on one H100.", "RPBE search for the perfect crystal's volume, in the DFT code (2 atoms): 9 s on 8 vCPUs (AMD EPYC).", "RPBE single points on r²SCAN's structures, in the DFT code, 4 runs (120 atoms): 33 to 37 s each on one H100."]}